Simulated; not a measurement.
{"film": "amorphous In–Ga oxide (In:Ga = 3:1)", "defect": "one added F", "series": "Added F atoms in amorphous In–Ga oxide (In:Ga = 3:1), from site to site", "method": "Plane-wave PAW DFT in our DFT code, at the one k-point (¼, ¼, ¼) and at the film's own fixed lattice. r²SCAN found the structures, with the middle of a smooth cutoff at 330 eV in the searches and then at 540 eV. HSE06, DD-PBE0 and HISS are single points at those structures, at 510 eV. DD-PBE0 has 1/ε∞ = 0.255 of exact exchange, by the film's calculated ε∞, and HISS is a double range-separated hybrid. An even number of electrons was relaxed without spin, and then tested for a lower magnetic state in r²SCAN, but not in the hybrids. \"HSE06, relaxed\" is no single point, but has each structure converged again in HSE06. At each charge DFT relaxed starting structures about the site. Where a first round of those gave a form of the wanted sort, with an even number of electrons, a learned potential proposed more. The lowest form of that sort was taken, which needn't be the lowest in the cell. Where hops were searched, it then settled, step by step, into any lower minimum that it reaches with its charge kept, either over less than 0.2 eV or, if that minimum is no hop away, by a way no higher than its lowest hop. The film wasn't annealed about it. Only the ion F⁻ was searched, between the film's atoms or in the place of an O that it pushes out. The first starts lay within about 3.5 Å of the chosen O, and were followed wherever they relaxed to. A hop moves the defect by over 1.5 Å, or changes which anions are bonded to each other. It keeps its charge all the way, and in r²SCAN has a barrier back of at least 0.15 eV. Ways on which the charge leaves for a band weren't aimed at, and don't count. A move of under 2.5 Å counts only if the ion both loses a metal and gains one. Changing places with an O was hardly searched. A hop may only cross the void that it's in, and leaving that can take several times as much, so the lowest doesn't show how mobile it is. A hop's barrier is r²SCAN's highest saddle over the start, with no zero-point energy or correction for images. Where it has several, those within 0.1 eV of that one were tested too, and some lower ones, as where its prefactor is large. Its rate adds the waiting time over any of them that lengthens the wait by a quarter or more in some method. An untested one may still be the slowest. A rate is along that one way, and counts no time in any minimum but the start. A hop's end may fall further. A single hop may be undone, so these aren't the activation energies of diffusion. Climbing-image nudged elastic bands (NEBs) ran towards the likeliest neighbouring minima. A saddle was sought at each hump, and any that converged was relaxed down both sides, until saddles, or NEBs with no hump, joined the two ends, or a few rounds had run. The lowest hops found are given, with each sort of end in turn. Rates are from harmonic transition-state theory with quantum modes and no thermal expansion, times Skodje and Truhlar's tunnelling factor for a parabolic barrier. A prefactor is one saddle's rate divided by exp(−barrier/kT), so it includes the zero-point energy, which the barrier leaves out. Every method's rate has r²SCAN's prefactor, in which any other mode within 15 cm⁻¹ of zero counts as 15. The modes are the whole cell's, at the lower cutoff. Structures and charges are r²SCAN's. A way that was still unjoined after a few rounds of NEBs was dropped, unless those put it under every joined hop, in which case more were run. In, Ga and Zn count as bonded to O, F or N within 2.65, 2.35 and 2.5 Å, and to Cl within 0.35 more. Two anions are bonded within 2.1 Å, or 2.3 with Cl. A metal's count of O leaves out an added O₂. Its bond to O is broken or made if it passes that length by 0.15 Å on both sides.", "film's_making": "The film is modelled by 8 cubic, periodic and stoichiometric cells of 180 atoms, with no surface and no hydrogen of their own. A learned potential cooled each from a melt, at 10 K/ps from 1,900 to 700 K, at no pressure. r²SCAN relaxed the cells to zero pressure, though a cube keeps a shear stress of about 1 GPa, and aged them: it put a vacancy (neutral, and +2) or a proton at each O, or a hydride beside each metal atom, relaxed, undid that and relaxed again, and kept any form that was over 0.04 eV lower with no O–O or metal–metal bond. A wider search can still find lower ones. A sputtered or ALD film isn't made so, and its structure may differ.", "known_errors": "At 14 sites of seven such defects in two compositions, r²SCAN's search was repeated with about twice the starts and paths. Two, of F and Cl in an O's place, found lower starts and hadn't ended. Of the others' 14 lowest barriers, eight stayed within 0.05 eV, and six fell, by 3 to 23%, so a lower hop is often missed. Converged again in cells four times as large, in r²SCAN at the lower cutoff, 13 barriers moved by 0.06 eV (root mean square; 4% of their mean), and one of them by about 20%. Another, which moves 26 atoms, didn't converge there. At the same structures, 94 r²SCAN barriers, none of them O₂'s, differed in VASP by 0.05 eV (root mean square; 4% of their mean), and the oxide ion's by 9%. Against the RPA at the same structures, 131 barriers of F, Cl, N₂ and the oxide ion differed by 8% in r²SCAN, 4% in HSE06, 5% in DD-PBE0 and 14% in HISS (root mean squares, over their mean of 1.3 eV). These defects' prefactors weren't tested, and nor was the harmonic approximation.", "lab_check": "We know of no measured barrier or rate that is surely this defect's, so these values are unchecked.", "cell": {"atoms": "In54 Ga18 O108", "side_Å": 13.27, "film's_density_g/cm³": 6.51}, "site": "cell 1, site 102, an O that was chosen at random, apart from its cell's others", "charges": [{"charge": "−1", "start": {"it_is": "a fluoride ion", "its_anions": [{"atom": "F", "its_metals_(and_how_many_O_each_has)": "In at 2.06 Å (4 O), In at 2.17 Å (5 O)", "Bader_charge_e": -0.77}]}, "search": "42 relaxations at neighbouring places, 47 NEBs and 27 saddles, some of which may be the same", "hops": [{"hop": "F moves to another place", "its_move_Å": 1.66, "its_metals": {"kept": "In", "lost": "In", "gained": "In"}, "saddles_on_the_way": 2, "film's_change": {"furthest_move": "O by 2.12 Å", "move_over_0.5_Å": "11 O, 1 F and 2 In", "bonds_broken": "8 In–O and 1 Ga–O", "bonds_made": "7 In–O"}, "saddle": {"its_unstable_mode_moves_most": "O", "its_anions": [{"atom": "F", "its_metals_(and_how_many_O_each_has)": "In at 2.13 Å (4 O), In at 2.21 Å (5 O)", "Bader_charge_e": -0.79}], "moving_O's_metals": "In at 2.09 Å (4 O), In at 2.11 Å (6 O), Ga at 2.16 Å (6 O), In at 2.60 Å (7 O)", "atoms_within_3.5_Å_of_the_moving_O_xyz": "O 0.00 0.00 0.00; In 1.84 0.82 -0.55; In -0.98 -1.87 0.03; Ga -1.92 0.84 0.51; O -2.20 -0.42 -1.06; F 0.85 2.32 0.60; In -0.84 0.68 -2.37; O -2.21 -0.71 1.58; O -1.65 2.26 -0.73; O 1.03 1.69 -2.31; O 2.55 -1.01 -1.41; O 2.28 -1.71 1.35; O 0.30 -3.08 -1.17; In 2.02 -0.04 2.65; O -1.49 2.11 2.10", "imaginary_wavenumber_cm⁻¹": 80}, "end": {"it_is": "a fluoride ion", "its_anions": [{"atom": "F", "its_metals_(and_how_many_O_each_has)": "In at 2.14 Å (4 O), In at 2.16 Å (5 O)", "Bader_charge_e": -0.8}]}, "end_over_the_start_eV": {"r²SCAN": 0.74, "HSE06": 0.79, "DD-PBE0": 0.79, "HISS": 0.85}, "barrier_eV": {"r²SCAN": 1.17, "HSE06": 1.18, "DD-PBE0": 1.19, "HISS": 1.24, "HSE06, relaxed": 1.19}, "barrier's_range_across_methods": {"eV": 0.07, "percent_of_their_mean": 6}, "zero-point_change_eV": -0.03, "rates": {"100 °C": {"prefactor_THz": 5.0, "log10_of_the_rate_per_second": {"r²SCAN": -3.1, "HSE06": -3.3, "DD-PBE0": -3.3, "HISS": -4.0, "HSE06, relaxed": -3.4}, "range_in_decades": 1.0}, "250 °C": {"prefactor_THz": 4.5, "log10_of_the_rate_per_second": {"r²SCAN": 1.4, "HSE06": 1.3, "DD-PBE0": 1.2, "HISS": 0.7, "HSE06, relaxed": 1.2}, "range_in_decades": 0.7}, "400 °C": {"prefactor_THz": 4.3, "log10_of_the_rate_per_second": {"r²SCAN": 3.9, "HSE06": 3.8, "DD-PBE0": 3.7, "HISS": 3.4, "HSE06, relaxed": 3.7}, "range_in_decades": 0.5}}, "notes": ["At the end, relaxing in HSE06 led to another structure, with a move of 0.6 Å, so that has no value.", "Much of the cell rearranges on the way, so its barrier and prefactor may depend strongly on the cell's size."]}, {"hop": "F moves to another place", "its_move_Å": 2.46, "its_metals": {"kept": "In", "lost": "In", "gained": "In2"}, "saddles_on_the_way": 2, "film's_change": {"furthest_move": "O by 2.78 Å", "move_over_0.5_Å": "10 O, 1 F, 1 Ga and 4 In", "bonds_broken": "9 In–O and 1 Ga–O", "bonds_made": "9 In–O and 2 Ga–O"}, "saddle": {"its_unstable_mode_moves_most": "F", "its_anions": [{"atom": "F", "its_metals_(and_how_many_O_each_has)": "In at 2.06 Å (5 O), In at 2.40 Å (4 O), In at 2.46 Å (6 O)", "Bader_charge_e": -0.8}], "atoms_within_3.5_Å_of_the_moving_F_xyz": "F 0.00 0.00 0.00; In 1.02 0.63 1.68; O -1.21 1.02 -1.64; In 0.80 1.46 -1.72; In -1.96 -1.02 -1.07; O 1.95 -1.39 0.78; O -0.39 -0.65 2.60; In 0.32 -2.46 1.34; O 1.56 -0.38 -2.44; O -1.69 -2.36 0.65; O 2.68 1.35 0.60; O -3.10 0.09 0.46; O 0.07 2.49 2.06; O -0.68 -2.29 -2.22; In -2.46 -0.86 2.26; In 2.74 -1.84 -1.11", "imaginary_wavenumber_cm⁻¹": 88}, "end": {"it_is": "a fluoride ion", "its_anions": [{"atom": "F", "its_metals_(and_how_many_O_each_has)": "In at 2.08 Å (5 O), In at 2.27 Å (5 O), In at 2.43 Å (6 O)", "Bader_charge_e": -0.8}]}, "end_over_the_start_eV": {"r²SCAN": 1.45, "HSE06": 1.59, "DD-PBE0": 1.6, "HISS": 1.87, "HSE06, relaxed": 1.58}, "barrier_eV": {"r²SCAN": 2.16, "HSE06": 2.21, "DD-PBE0": 2.22, "HISS": 2.36, "HSE06, relaxed": 2.19}, "barrier's_range_across_methods": {"eV": 0.19, "percent_of_their_mean": 9}, "zero-point_change_eV": -0.03, "other_saddles_that_slow_it": [{"over_r²SCAN's_highest_eV": {"r²SCAN": 0.0, "HSE06": 0.11, "DD-PBE0": 0.11, "HISS": 0.19}, "imaginary_wavenumber_cm⁻¹": 113, "zero-point_change_eV": -0.07, "prefactor_THz": {"100 °C": 280.0, "250 °C": 210.0, "400 °C": 190.0}}], "rates": {"100 °C": {"prefactor_THz": 17.0, "log10_of_the_rate_per_second": {"r²SCAN": -16.0, "HSE06": -17.0, "DD-PBE0": -17.2, "HISS": -20.0, "HSE06, relaxed": -16.8}, "range_in_decades": 4.0}, "250 °C": {"prefactor_THz": 15.0, "log10_of_the_rate_per_second": {"r²SCAN": -7.7, "HSE06": -8.3, "DD-PBE0": -8.4, "HISS": -10.3, "HSE06, relaxed": -8.2}, "range_in_decades": 2.6}, "400 °C": {"prefactor_THz": 15.0, "log10_of_the_rate_per_second": {"r²SCAN": -3.0, "HSE06": -3.5, "DD-PBE0": -3.6, "HISS": -5.0, "HSE06, relaxed": -3.4}, "range_in_decades": 1.9}}, "notes": ["Its rates count the other saddle given too, while the barrier and the prefactor beside them are those of r²SCAN's highest alone. A height over it is from single points at both saddles, as the search left them, with spin tested only at a narrow gap. Relaxed HSE06 takes HSE06's.", "Much of the cell rearranges on the way, so its barrier and prefactor may depend strongly on the cell's size."]}], "barriers_of_the_other_hops_that_were_found,_in_r²SCAN_at_the_lower_cutoff_eV": [2.24, 2.59], "notes": ["While its hops were searched, it settled 0.15 eV under the first search's lowest form, in r²SCAN, and they start from there."]}], "note_on_the_runs": "A run of rough relaxations has up to four, with the time of all and the steps of the longest.", "run_times": ["rough r²SCAN relaxations of a search, in our DFT code, 12 runs (181 atoms): 353 to 2,597 s each on 4 vCPUs (AMD EPYC, Intel Xeon).", "rough r²SCAN bands, with their saddles and descents, in our DFT code, 47 runs (181 atoms): 295 to 5,152 s each on 4 vCPUs (AMD EPYC, Intel Xeon).", "r²SCAN saddle search and single point, in our DFT code, 2 runs (181 atoms): 397 to 423 s each on 8 vCPUs (Intel Xeon).", "single points in HSE06, DD-PBE0, HISS, with the search for lower states, in our DFT code, 4 runs (181 atoms): 40 to 52 s each on one H100.", "HSE06 saddle search and single point, in our DFT code, 2 runs (181 atoms): 32 to 40 s each on one H100.", "r²SCAN relaxation and single point, in our DFT code, 2 runs (181 atoms): 321 to 449 s each on 8 vCPUs (Intel Xeon).", "HSE06 relaxation and single point, in our DFT code, 2 runs (181 atoms): 25 to 28 s each on one H100.", "the whole cell's rough r²SCAN force constants, by finite differences, in our DFT code, 4 runs (181 atoms): 235 to 258 s each on one H100.", "single points in r²SCAN, HSE06, DD-PBE0, HISS, with the search for lower states, in our DFT code, 2 runs (181 atoms): 45 to 60 s each on one H100."]}